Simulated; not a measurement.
{"formula": "Tl4PoSe5", "space_group": "I4/m", "property": "electric field gradients and quadrupole couplings", "method": {"name": "r²SCAN+rVV10", "program": "dft", "known_error": "In our tests on 74 crystals, 83 quadrupole couplings of various elements lay typically 10% from the measured ones, and within 25% four times in five, though small ones can be far off."}, "notes": ["The gradients are for atoms at rest. Vzz is the tensor's principal value of largest size. A site's number counts its element's sites in the structure's order.", "Spin–orbit coupling is left out, which can move the gradients at and beside Tl and Po. In our tests it moved some heavy elements' by next to nothing, and Bi's in Bi₂Se₃ by over half.", "We haven't compared a gradient at Tl and Po with measurement, so the known error doesn't cover it.", "The remaining notes are on the crystal's structure and ground state.", "Nearly all the compounds of Po from which the hull is built are copies of like elements' compounds, so a missing competing phase is likelier than usual."], "caution": "Some of these results are doubtful; see the notes after them.", "values": {"sites": {"Tl": {"Vzz_1e21_V_per_m2": 7.29, "asymmetry": 0.97}, "Po": {"Vzz_1e21_V_per_m2": -42.1, "asymmetry": 0.0, "Vzz_axis": "along c (towards a neighbouring Se)"}, "Se1": {"Vzz_1e21_V_per_m2": 23.4, "asymmetry": 0.0}, "Se2": {"Vzz_1e21_V_per_m2": -12.1, "asymmetry": 0.68}}}, "structure": {"cell": {"a": 9.653, "c": 5.987}, "sites": [["Tl", "8h", 0.1973, 0.4041, 0], ["Po", "2a", 0, 0, 0], ["Se", "2b", 0, 0, 0.5], ["Se", "8h", 0.0985, 0.7162, 0]], "relaxed_in": "r²SCAN+rVV10", "starting_structure": "a guess, made by putting other elements into another crystal's structure, with its cell estimated from like compounds, by learned potentials and a fit to DFT's volumes"}, "ground_state": {"method": "r²SCAN+rVV10", "program": "dft", "energy_above_hull_meV_per_atom": 35, "magnetic_order": "none"}, "notes_on_the_results": {"notes": ["By Löwdin's projections, Po's p orbital along the axis of Vzz holds 1.16 electrons, and the two across it 1.01 each on average. These counts move charge from anions to cations, so they compare only between sites with like neighbours, and to about 0.03 electron. In our tests an imbalance of under 0.2 electron followed the gradient poorly.", "At Tl, Se1 and Se2, a coarser mesh of k-points may change the gradient by up to a quarter, or by 0.04 × 10²¹ V/m² where it is small.", "Where the asymmetry is near 1, Vzz's sign and axis say little."]}, "run_times": {"this_property": ["r²SCAN+rVV10 single point with electric field gradients, 2 runs (10 atoms): 20 s (768 k-points) and 71 s (1,440 k-points) on 16 vCPUs (Intel Xeon).", "r²SCAN+rVV10 single point (10 atoms, 320 k-points): 13 s on 16 vCPUs (Intel Xeon).", "Together these used 28 vCPU-minutes."]}}